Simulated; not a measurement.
{"formula": "FrNbS4", "space_group": "C2/c", "property": "orbital make-up of the electronic states", "method": {"name": "r²SCAN+rVV10, with Löwdin's projections of the states", "program": "our DFT code", "known_error": "In our tests on 61 crystals, our DFT code and VASP agreed within 0.05 eV on a centre and 1 point on a share nine times in ten, but another choice of orbitals often changes a share by 10 to 60% of itself, and typically moves a centre by 0.1 eV, or by 0.3 for an early metal's d and 0.7 for a metal's p."}, "notes": ["Our DFT code projects the states on free atoms' orbitals, made orthogonal by Löwdin's method, and our own script averages over energy, so counts and shares are approximate.", "A shell's centre is the mean energy of the middle 80% of its filled states, over all its element's atoms, and its marks are the means around their 10% and 90% points. Its count includes its share of the bonds, so a formally empty shell has one too.", "Energies are from the valence-band top, and states are counted down to −17 eV. A shell may have gaps between its marks, so its centre is a mean and needn't be a level. Weight in a distant band can pull a mark far out, and the centre too.", "The shares of the highest filled and the lowest empty state are means over any states that are degenerate with them. Those within 0.3 eV can differ, since a flatter band nearby can outweigh that state.", "The rest of the states lies in shells that aren't named, such as most elements' outer s, or in no orbital, as between the atoms. Most metals' empty p shells aren't projected on, so their neighbours' counts and shares take in part of that weight.", "The values leave out spin–orbit coupling.", "The remaining notes are on the crystal's structure and ground state.", "Nearly all the compounds of Fr from which the hull is built are copies of like elements' compounds, so a missing competing phase is likelier than usual.", "The gap in r²SCAN+rVV10 is typically 20 to 30% too narrow, by our tests."], "caution": "The crystal's structure or ground state is in some doubt; see the notes after the results.", "values": {"filled_shells": {"Nb 4d": {"electrons_per_atom": 3.8, "centre_eV": null, "lower_mark_eV": null, "upper_mark_eV": -1.1}, "S 3p": {"electrons_per_atom": 4.5, "centre_eV": -2.45, "lower_mark_eV": -4.8, "upper_mark_eV": -0.3}}, "shares_within_0.3_eV_of_the_valence_band_top_percent": {"S 3p": 92, "Nb 4d": 5, "the rest": 3}, "shares_within_0.3_eV_of_the_conduction_band_bottom_percent": {"Nb 4d": 62, "S 3p": 29, "the rest": 9}, "shares_of_the_highest_filled_state_percent": {"S 3p": 93, "Nb 4d": 4, "the rest": 3}, "shares_of_the_lowest_empty_state_percent": {"Nb 4d": 63, "S 3p": 23, "the rest": 13}}, "structure": {"cell": {"a": 8.422, "b": 14.618, "c": 6.559, "beta": 89.83}, "sites": [["Fr", "4e", 0, 0.1328, 0.25], ["Nb", "4e", 0, 0.5532, 0.25], ["S", "8f", 0.0835, 0.2989, 0.6346], ["S", "8f", 0.1937, 0.4917, 0.4677]], "relaxed_in": "r²SCAN+rVV10", "starting_structure": "a guess, made by putting other elements into another crystal's structure, with its cell estimated from like compounds, by learned potentials and a fit to DFT's volumes"}, "ground_state": {"method": "r²SCAN+rVV10", "program": "our DFT code", "energy_above_hull_meV_per_atom": 75, "magnetic_order": "none"}, "notes_on_the_results": {"notes": ["Part of Nb 4d lies far down, among the s bands, which pull its lower mark down to −9.6 eV, and can pull its centre too, which comes out at −3.33 eV, so neither is given as a value.", "The remaining notes are on the crystal's structure and ground state.", "Started from a learned potential's guess instead, DFT relaxes the crystal into another form, with space group C2/c and 29.96 Å³ per atom, which is 26 meV per atom lower, and which the energy above the hull doesn't count."]}, "run_times": {"this_property": ["Our DFT code, r²SCAN+rVV10 single point with density of states (12 atoms, 4×4×4 k-mesh, 576-point k-mesh for the density of states): 81 s on 16 vCPUs (Intel Xeon)."]}}